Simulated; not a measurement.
{"material": "P6/mmm SrPd₅(0001) on Fd-3m Ge(111)", "family": "metals on semiconductors and insulators", "design": {"substrate": "Ge", "film": "SrPd5", "fit": 1}, "method": "One abrupt interface between two stoichiometric slabs in vacuum, at 0 K, with the film strained to the substrate. Indices are on the axes of each space group's standard setting. Each crystal was relaxed beforehand in r²SCAN+rVV10 in VASP. The learned potential PET-MAD ranked its faces and endings, and with D3 chose the arrangement, and but for magnetic metals and some other magnets set the film's thinning and inner displacements and each slab's far face, which DFT holds as they are. r²SCAN+rVV10 in our DFT code (PAW, 480 eV, dipole correction) relaxed up to 6 Å on each side of the interface, and the same atoms of each slab alone, for up to three pairs of endings. The values are those of the pair with the highest work of separation less the cost of its two cuts, which is the potential's less what the bare slabs gain in DFT. Band edges are those of the unstrained bulk crystals in HSE06, plus any spin–orbit shift from r²SCAN in VASP, lined up by the atoms' potentials in each slab's middle, and followed to the interface along any field there.", "check_against_measurements": {"summary": "The barriers were compared with published measurements on 249 pairs, whatever face was measured and with a pair's two barriers related by its measured gap, and were 0.45 eV off for electrons and 0.53 for holes (root mean square), with the largest misses on wide gaps. Their differences between two substrates under one metal beat predicting none, though for electrons only narrowly without the gaps of over 5 eV, but those between two metals on one substrate didn't: they were 0.44 eV off against 0.38, though 70% of those measured at 0.2 eV or more had the right sign. The works were compared with those of 62 pairs, mostly from liquid drops on ceramics or glass and then raised by 28% (the median by which the solid metals' calculated surface energies exceed their liquids' measured surface tensions), and were 0.76 J/m² too high on average, most of all on nitrides, SiC and diamond, and their differences were worse than predicting none (1.04 against 0.54 J/m²). The dipole is unchecked. Where two metals' barriers were calculated to differ by 0.65 eV or more, the measured difference was typically a third of that, so a ranking of metals is the calculation's, and may not hold in real contacts. The 25 electron barriers that were calculated at 0.6 eV or less, with 1.5 eV or more for holes, were 0.5 eV too low on average. About a fifth of the library was added after this comparison: most of its magnets, ordered alloys and semimetals, every crystal of over 24 atoms, and those with Pr, Nd or a noble gas. Eleven electron barriers with those metals, seven of them Cr's, were then 0.77 eV off, or 0.43 without Cr on BN, which was 2.2 eV too low. Three more were stopped unfinished.", "properties": {"electron barrier": {"bar": "missed, with an error in a change of substrate of 0.63 eV, against a bar of 0.40 and 1.31 for predicting no change", "least_change_taken_as_resolved": "0.65 eV"}, "hole barrier": {"bar": "missed, with an error in a change of substrate of 0.80 eV, against a bar of 0.40 and 1.71 for predicting no change", "least_change_taken_as_resolved": "0.8 eV"}}, "failed": {"a barrier's change between two metals on one substrate": "an error of 0.44 eV, against a bar of 0.40 and 0.38 for predicting no change", "work of separation": "an error in a change of 1.04 J/m², against a bar of 0.45 and 0.54 for predicting no change"}}, "known_limit": "Against measurements of liquid metals on crystals with a gap, this method's works of separation did worse than predicting no change. They are those of ideal, clean faces, and can be many times the measured ones, above all on diamond, SiC and nitrides. Our DFT code often warns that a k-mesh, which is shifted off Γ, lacks the crystal's symmetry. For 107 bulk crystals with that warning, the HSE06 gaps were within 0.1 eV of VASP's. Its effect on the slabs is untested.", "warnings": ["Nothing tests how far the two crystals would react in time, or whether this interface could be grown. Other faces, endings or oxygen contents can give very different values."], "caution": "Some of these results are doubtful; see the notes after them.", "substrate": {"formula": "Ge", "space_group": "Fd-3m", "lattice_lengths_A": [5.658, 5.658, 5.658], "face": "(111)", "cells_in_the_ending": 1, "outer_planes_before_relaxing": "Ge, Ge at 0.8 Å", "hse06_gap_eV": 0.67, "r2scan_rvv10_gap_without_spin_orbit_coupling_eV": 0.44, "spin_orbit_coupling_included": true, "bare_ionisation_energy_eV": 4.73, "bare_electron_affinity_eV": 4.06}, "film": {"formula": "SrPd5", "space_group": "P6/mmm", "lattice_lengths_A": [5.387, 5.387, 4.39], "face": "(0001)", "cells_in_the_ending": 1, "outer_planes_before_relaxing": "Pd₃, SrPd₂ at 2.2 Å", "on_the_relaxed_bare_face": "each element's outermost atom lies at a depth of 0.0 Å for Pd and 2.1 Å for Sr", "note": "The lattice lengths are the unstrained crystal's, and the bare levels the strained film's.", "bare_work_function_eV": 5.13}, "fit": "4 cells of SrPd₅(0001) on 7 of Ge(111), with [2-1-10] along [2-31], in 97.0 Å² and 177 atoms; the film is strained by −1.8% and −1.8% in the plane and +1.7% along its normal", "values": {"electron_barrier_eV": 0.63, "hole_barrier_eV": 0.04, "work_of_separation_J_per_m2": 2.89, "shortest_distance_across_A": 2.35, "interface_dipole_eV": 0.44}, "standard_errors": {"electron_barrier_eV": 0.2, "hole_barrier_eV": 0.2, "interface_dipole_eV": 0.2}, "definitions": {"electron_barrier_eV": "The substrate's conduction edge less the Fermi level.", "hole_barrier_eV": "The Fermi level less the substrate's valence edge.", "work_of_separation_J_per_m2": "The energy to part the interface into two relaxed slabs, with the film still strained.", "shortest_distance_across_A": "The shortest distance between an atom of the substrate and one of the film.", "interface_dipole_eV": "How far joining raises the film's levels against the substrate's, from where a common vacuum level puts them.", "standard_errors": "Rough allowances for tied endings, a field in a slab, charge in r²SCAN's bands or a semimetal's gap on the k-mesh. They aren't statistical, and leave out the method's own error."}, "search": ["the learned potential PET-MAD, with D3's dispersion, relaxed 32 placings of 2 pairs of endings, and has a work of separation of 2.98 J/m² for this one", "Ge ends, before relaxing and in one cell of its face, in Ge, Ge at 0.8 Å", "SrPd₅ ends, before relaxing and in one cell of its face, in Pd₃, SrPd₂ at 2.2 Å", "the far face of Ge, away from the interface, is capped with hydrogen, which the count of atoms includes"], "other_endings": ["in the same DFT with SrPd₅ ending in SrPd₂, Pd₃ at 2.2 Å, which ranks 0.35 J/m² behind: electron barrier 0.72 eV, hole barrier −0.05 eV, dipole −0.83 eV and work of separation 2.56 J/m², with a bare work function of 3.95 eV for SrPd₅ and Pd–Ge nearest across (its joined cell's furthest atom, of Sr, moved 0.57 Å; less sure, for charge in r²SCAN's own bands, a negative barrier and states deep in a bare slab's gap)"], "bonding": "shortest distance across 2.35 Å (Pd–Ge, the film's atom first); contacts within 1.17 times their covalent radii and 0.7 Å of both atoms' shortest: Pd–Ge 25.8 per nm² at 2.35–3.00 Å", "structure": {"cell_A": [[-2.0, 10.394, 0.0], [-8.002, -6.93, 0.0], [0.0, 0.0, 50.4]], "symbols": "Ge Ge Ge Ge Ge Ge Ge Ge Ge Ge Ge Ge Ge Ge H Ge Ge Ge Ge Ge Ge Ge Ge Ge Ge Ge Ge Ge Ge H Ge Ge Ge Ge Ge Ge Ge Ge Ge Ge Ge Ge Ge Ge H Ge Ge Ge Ge Ge Ge Ge Ge Ge Ge Ge Ge Ge Ge H Ge Ge Ge Ge Ge Ge Ge Ge Ge Ge Ge Ge Ge Ge H Ge Ge Ge Ge Ge Ge Ge Ge Ge Ge Ge Ge Ge Ge H Ge Ge Ge Ge Ge Ge Ge Ge Ge Ge Ge Ge Ge Ge H Sr Pd Pd Pd Pd Pd Sr Pd Pd Pd Pd Pd Sr Pd Pd Pd Pd Pd Sr Pd Pd Pd Pd Pd Sr Pd Pd Pd Pd Pd Sr Pd Pd Pd Pd Pd Sr Pd Pd Pd Pd Pd Sr Pd Pd Pd Pd Pd Sr Pd Pd Pd Pd Pd Sr Pd Pd Pd Pd Pd Sr Pd Pd Pd Pd Pd Sr Pd Pd Pd Pd Pd", "substrate_atoms": 105, "positions_from_the_learned_potential_A": [[-3.99, -2.31, 9.23], [-5.99, -1.15, 10.01], [-5.99, -1.15, 12.46], [-5.99, -3.46, 13.28], [-6.0, -3.46, 15.73], [-4.0, -2.31, 16.55], [-4.0, -2.31, 19.0], [-6.0, -1.15, 19.81], [-6.0, -1.15, 22.26], [-6.0, -3.46, 23.08], [-6.02, -3.46, 25.54], [-4.01, -2.34, 26.37], [-4.01, -2.3, 28.85], [-6.06, -1.13, 29.55], [-3.99, -2.31, 7.69], [-5.99, 1.16, 9.23], [-7.99, 2.31, 10.01], [-7.99, 2.31, 12.46], [-7.99, 0.0, 13.28], [-8.0, -0.0, 15.73], [-6.0, 1.15, 16.55], [-6.0, 1.15, 19.0], [-8.0, 2.31, 19.81], [-8.0, 2.31, 22.26], [-8.0, -0.0, 23.08], [-8.03, 0.0, 25.53], [-6.01, 1.15, 26.3], [-6.01, 1.15, 28.73], [-7.96, 2.33, 29.55], [-5.99, 1.16, 7.69], [-1.99, 1.16, 9.23], [-3.99, 2.31, 10.01], [-3.99, 2.31, 12.46], [-3.99, 0.0, 13.28], [-4.0, -0.0, 15.73], [-2.0, 1.15, 16.55], [-2.0, 1.15, 19.0], [-4.0, 2.31, 19.81], [-4.0, 2.31, 22.26], [-4.0, -0.0, 23.08], [-4.0, -0.02, 25.53], [-2.0, 1.13, 26.39], [-1.99, 1.08, 28.88], [-4.02, 2.25, 29.54], [-1.99, 1.16, 7.69], [-3.99, 4.62, 9.23], [-5.99, 5.78, 10.01], [-5.99, 5.78, 12.46], [-5.99, 3.47, 13.28], [-6.0, 3.46, 15.73], [-4.0, 4.62, 16.55], [-4.0, 4.62, 19.0], [-6.0, 5.77, 19.81], [-6.0, 5.77, 22.26], [-6.0, 3.46, 23.08], [-5.99, 3.48, 25.53], [-3.98, 4.63, 26.36], [-4.03, 4.6, 28.84], [-5.97, 5.79, 29.82], [-3.99, 4.62, 7.69], [-7.99, 4.62, 9.23], [-7.99, -4.62, 10.01], [-7.99, -4.62, 12.46], [-10.0, 3.47, 13.28], [0.0, 0.0, 15.73], [-8.0, 4.62, 16.55], [-8.0, 4.62, 19.0], [-8.0, -4.62, 19.81], [-8.0, -4.62, 22.26], [0.0, 0.0, 23.08], [-7.99, -6.92, 25.54], [-7.99, 4.64, 26.38], [-7.97, 4.66, 28.88], [-8.01, -4.63, 29.65], [-7.99, 4.62, 7.69], [-7.99, -2.31, 9.23], [-1.99, 5.78, 10.01], [-1.99, 5.78, 12.46], [-1.99, 3.47, 13.28], [-2.0, 3.46, 15.73], [-8.0, -2.31, 16.55], [-8.0, -2.31, 19.0], [-2.0, 5.77, 19.81], [-2.0, 5.77, 22.26], [-2.0, 3.46, 23.08], [-2.0, 3.44, 25.54], [-8.03, -2.3, 26.39], [-8.07, -2.3, 28.88], [-2.06, 5.78, 29.82], [-7.99, -2.31, 7.69], [-1.99, 8.09, 9.23], [-1.99, -1.15, 10.01], [-1.99, -1.15, 12.46], [-3.99, 6.93, 13.28], [-4.0, 6.93, 15.73], [-2.0, 8.08, 16.55], [-2.0, 8.08, 19.0], [-2.0, -1.15, 19.81], [-2.0, -1.15, 22.26], [-4.0, 6.93, 23.08], [-4.01, 6.93, 25.52], [-2.03, 8.1, 26.36], [-1.99, 8.07, 28.84], [-2.01, -1.22, 29.82], [-1.99, 8.09, 7.69], [-6.01, 1.13, 42.43], [-5.01, 4.01, 42.71], [-3.01, 1.7, 42.71], [-1.51, 1.99, 40.46], [-4.51, 5.45, 40.46], [-4.01, 2.85, 40.46], [-6.01, 1.12, 38.2], [-5.01, 4.01, 38.25], [-3.01, 1.7, 38.25], [-1.5, 1.98, 36.04], [-4.49, 5.46, 36.03], [-4.0, 2.85, 35.99], [-6.01, 1.12, 34.0], [-5.1, 4.17, 33.79], [-2.94, 1.53, 33.84], [-1.55, 2.04, 31.58], [-4.05, 5.32, 31.45], [-4.16, 2.67, 31.83], [-5.01, -4.07, 42.43], [-4.01, -1.18, 42.71], [-4.01, 6.9, 42.71], [-2.51, 7.19, 40.46], [-3.51, 0.26, 40.46], [-3.01, -2.34, 40.46], [-5.01, -4.07, 38.2], [-4.01, -1.19, 38.25], [-4.01, 6.9, 38.25], [-2.52, 7.2, 36.03], [-3.5, 0.24, 36.07], [-3.01, -2.36, 36.03], [-5.06, -3.96, 33.89], [-3.82, -1.18, 33.8], [-4.01, 6.9, 33.73], [-2.62, 7.66, 31.44], [-3.32, 0.1, 31.47], [-3.36, -2.66, 31.44], [-2.01, 4.59, 42.43], [-9.01, 0.55, 42.71], [-7.01, -1.76, 42.71], [-5.51, -1.48, 40.46], [-8.51, 1.99, 40.46], [-8.01, -0.61, 40.46], [-2.01, 4.59, 38.2], [-9.01, 0.54, 38.25], [-7.01, -1.76, 38.25], [-5.51, -1.48, 35.98], [-8.51, 1.99, 35.98], [-8.02, -0.6, 36.07], [-2.08, 4.48, 33.91], [-9.1, 0.38, 33.79], [-7.19, -1.73, 33.84], [-5.59, -1.26, 31.84], [-8.28, 1.96, 31.83], [-8.24, -0.69, 31.45], [-1.01, -0.61, 42.43], [-8.01, -4.65, 42.71], [-8.01, 3.44, 42.71], [-6.51, 3.72, 40.46], [-7.51, -3.21, 40.46], [-7.01, -5.81, 40.46], [-1.01, -0.61, 38.2], [-8.01, -4.65, 38.25], [-8.01, 3.43, 38.25], [-6.49, 3.73, 36.07], [-7.52, -3.21, 36.04], [-7.0, -5.8, 36.04], [-0.88, -0.61, 33.89], [-8.01, -4.65, 33.8], [-7.89, 3.58, 33.83], [-6.46, 3.97, 31.45], [-7.45, -3.19, 31.58], [-7.03, -5.87, 31.57]], "relaxed_positions_A": [[-3.99, -2.31, 9.23], [-5.99, -1.15, 10.01], [-5.99, -1.15, 12.46], [-5.99, -3.46, 13.28], [-6.0, -3.46, 15.73], [-4.0, -2.31, 16.55], [-4.0, -2.31, 19.0], [-6.0, -1.15, 19.81], [-6.0, -1.15, 22.26], [-6.0, -3.46, 23.08], [-6.02, -3.47, 25.54], [-4.01, -2.34, 26.34], [-4.03, -2.31, 28.81], [-6.07, -1.16, 29.59], [-3.99, -2.31, 7.69], [-5.99, 1.16, 9.23], [-7.99, 2.31, 10.01], [-7.99, 2.31, 12.46], [-7.99, 0.0, 13.28], [-8.0, 0.0, 15.73], [-6.0, 1.15, 16.55], [-6.0, 1.15, 19.0], [-8.0, 2.31, 19.81], [-8.0, 2.31, 22.26], [-8.0, 0.0, 23.08], [-8.02, 0.01, 25.54], [-6.0, 1.15, 26.34], [-5.99, 1.14, 28.8], [-7.97, 2.34, 29.57], [-5.99, 1.16, 7.69], [-1.99, 1.16, 9.23], [-3.99, 2.31, 10.01], [-3.99, 2.31, 12.46], [-3.99, 0.0, 13.28], [-4.0, 0.0, 15.73], [-2.0, 1.15, 16.55], [-2.0, 1.15, 19.0], [-4.0, 2.31, 19.81], [-4.0, 2.31, 22.26], [-4.0, 0.0, 23.08], [-4.01, -0.02, 25.53], [-2.01, 1.13, 26.35], [-1.96, 1.05, 28.83], [-3.96, 2.24, 29.58], [-1.99, 1.16, 7.69], [-3.99, 4.62, 9.23], [-5.99, 5.78, 10.01], [-5.99, 5.78, 12.46], [-5.99, 3.47, 13.28], [-6.0, 3.46, 15.73], [-4.0, 4.62, 16.55], [-4.0, 4.62, 19.0], [-6.0, 5.77, 19.81], [-6.0, 5.77, 22.26], [-6.0, 3.46, 23.08], [-5.99, 3.46, 25.54], [-3.98, 4.63, 26.34], [-3.98, 4.57, 28.81], [-5.92, 5.8, 29.77], [-3.99, 4.62, 7.69], [-7.99, 4.62, 9.23], [-7.99, -4.62, 10.01], [-7.99, -4.62, 12.46], [-10.0, 3.47, 13.28], [0.0, 0.0, 15.73], [-8.0, 4.62, 16.55], [-8.0, 4.62, 19.0], [-8.0, -4.62, 19.81], [-8.0, -4.62, 22.26], [0.0, 0.0, 23.08], [-7.99, -6.92, 25.54], [-7.98, 4.62, 26.37], [-7.95, 4.66, 28.86], [-8.02, -4.64, 29.64], [-7.99, 4.62, 7.69], [-7.99, -2.31, 9.23], [-1.99, 5.78, 10.01], [-1.99, 5.78, 12.46], [-1.99, 3.47, 13.28], [-2.0, 3.46, 15.73], [-8.0, -2.31, 16.55], [-8.0, -2.31, 19.0], [-2.0, 5.77, 19.81], [-2.0, 5.77, 22.26], [-2.0, 3.46, 23.08], [-2.0, 3.45, 25.54], [-8.02, -2.3, 26.36], [-8.07, -2.32, 28.85], [-2.06, 5.81, 29.78], [-7.99, -2.31, 7.69], [-1.99, 8.09, 9.23], [-1.99, -1.15, 10.01], [-1.99, -1.15, 12.46], [-3.99, 6.93, 13.28], [-4.0, 6.93, 15.73], [-2.0, 8.08, 16.55], [-2.0, 8.08, 19.0], [-2.0, -1.15, 19.81], [-2.0, -1.15, 22.26], [-4.0, 6.93, 23.08], [-4.01, 6.93, 25.52], [-2.03, 8.1, 26.34], [-1.98, 8.07, 28.81], [-2.03, -1.24, 29.78], [-1.99, 8.09, 7.69], [-6.01, 1.13, 42.43], [-5.01, 4.02, 42.71], [-3.01, 1.71, 42.71], [-1.51, 2.0, 40.47], [-4.51, 5.46, 40.47], [-4.01, 2.86, 40.47], [-6.01, 1.13, 38.21], [-5.01, 4.02, 38.26], [-3.01, 1.71, 38.26], [-1.5, 1.99, 36.05], [-4.49, 5.47, 36.04], [-4.01, 2.86, 35.99], [-6.01, 1.12, 34.07], [-5.15, 4.22, 33.79], [-2.94, 1.53, 33.84], [-1.61, 2.22, 31.57], [-3.99, 5.28, 31.43], [-4.3, 2.63, 31.87], [-5.01, -4.06, 42.43], [-4.01, -1.17, 42.71], [-4.01, 6.91, 42.71], [-2.51, 7.19, 40.47], [-3.51, 0.26, 40.47], [-3.01, -2.33, 40.47], [-5.01, -4.07, 38.21], [-4.01, -1.18, 38.26], [-4.01, 6.91, 38.26], [-2.52, 7.2, 36.04], [-3.5, 0.24, 36.08], [-3.01, -2.36, 36.03], [-5.07, -3.92, 33.9], [-3.75, -1.16, 33.8], [-4.0, 6.91, 33.7], [-2.61, 7.76, 31.43], [-3.24, 0.13, 31.46], [-3.42, -2.69, 31.45], [-2.01, 4.6, 42.43], [-9.01, 0.56, 42.71], [-7.01, -1.75, 42.71], [-5.51, -1.47, 40.47], [-8.51, 2.0, 40.47], [-8.01, -0.6, 40.47], [-2.01, 4.6, 38.21], [-9.01, 0.55, 38.26], [-7.01, -1.76, 38.26], [-5.51, -1.47, 35.98], [-8.51, 2.0, 35.99], [-8.02, -0.59, 36.08], [-2.11, 4.47, 33.9], [-9.12, 0.34, 33.79], [-7.23, -1.74, 33.84], [-5.57, -1.14, 31.88], [-8.18, 1.9, 31.87], [-8.26, -0.76, 31.45], [-1.01, -0.6, 42.43], [-8.01, -4.64, 42.71], [-8.01, 3.44, 42.71], [-6.51, 3.73, 40.47], [-7.51, -3.2, 40.47], [-7.01, -5.8, 40.47], [-1.01, -0.6, 38.21], [-8.01, -4.64, 38.26], [-8.01, 3.44, 38.26], [-6.5, 3.75, 36.08], [-7.53, -3.2, 36.06], [-7.0, -5.78, 36.05], [-0.85, -0.6, 33.89], [-8.01, -4.63, 33.8], [-7.89, 3.61, 33.84], [-6.53, 4.08, 31.44], [-7.3, -3.22, 31.57], [-7.16, -5.97, 31.57]], "largest_force_eV_per_A": 0.029}, "notes_on_the_results": {"warnings": ["Alone, the slab of Ge has states deep in its gap, as a face that isn't fully reconstructed does. Its bare levels, the dipole and the work may therefore be far from a real surface's, and so may the line-up where the crystals hardly bond.", "The Fermi level has reached r²SCAN's own valence band, whose carriers hold it back, so the barriers are less sure. The edges are read just behind the relaxed atoms."]}, "run_times": ["structure search with the learned potential PET-MAD and D3 (177 atoms): 245 s on 16 vCPUs (AMD EPYC).", "r²SCAN+rVV10 potentials and edges of a bulk crystal in our DFT code (2 atoms): 3 s on 16 vCPUs (AMD EPYC).", "HSE06 band edges of a bulk crystal in our DFT code (2 atoms): 4 s on 16 vCPUs (AMD EPYC).", "r²SCAN+rVV10 relaxation of a slab in our DFT code, 5 runs (72 to 177 atoms): 69 to 798 s each on 16 vCPUs (AMD EPYC).", "r²SCAN+rVV10 single point of a slab in our DFT code, 2 runs (177 atoms): 315 to 425 s each on 60 vCPUs (Intel Xeon).", "r²SCAN+rVV10 single point of a slab in our DFT code, 3 runs (72 to 105 atoms): 161 to 275 s each on 16 vCPUs (AMD EPYC)."]}